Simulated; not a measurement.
{"formula": "Cs2(AsF6)F2", "space_group": "C2/m", "property": "magnetic ground state among collinear orders", "method": {"name": "r²SCAN", "program": "dft", "known_error": "On insulators without a U in our tests, it told rightly whether a magnet has a net moment or is an antiferromagnet in 124 of 135, missed measured ordered moments by 0.4 μB on average, and gave an order to 9 of 22 that really have none. Its competing phases and elements may have used any of our builds. Put on one zero, their energies agreed within 0.13 meV per atom in nine of ten, but about one magnetic run in fifty ended in another state."}, "notes": ["The moments are spins alone, and a site's is that within a sphere whose radius is about 0.4 of its atom's shortest bond.", "A label such as F2 counts that element's sites, in the structure's order.", "Where the moments lie on non-metals, the gap in r²SCAN can be far narrower than a hybrid functional's."], "caution": "Some of these results are doubtful; see the notes after them.", "structure": {"cell": {"a": 11.879, "b": 8.474, "c": 5.292, "beta": 112.93}, "sites": [["Cs", "4i", 0.3221, 0, 0.7124], ["As", "2a", 0, 0, 0], ["F", "4i", 0.0833, 0, 0.7952], ["F", "4i", 0.4357, 0, 0.3129], ["F", "8j", 0.0967, 0.1453, 0.2065]], "relaxed_in": "r²SCAN", "starting_structure": "a guess, made by putting other elements into a known structure and scaling its cell"}, "values": {"magnetic_order": "ferromagnetic", "kind_of_order_is_decided_in_this_method": false, "net_moment_μB_per_formula_unit": 1.0, "magnetisation_T": 0.048, "site_moments_μB": {"F2": 0.48}, "list_of_orders": [{"order": "spins opposed in none of the F2–F2 pairs at 4.15 Å and half at 6.08 Å", "energy_meV_per_magnetic_atom": 0.0}, {"order": "parallel spins", "energy_meV_per_magnetic_atom": 0}, {"order": "spins opposed in none of the F2–F2 pairs at 4.15 Å and all at 6.08 Å", "energy_meV_per_magnetic_atom": 0.0}, {"order": "spins opposed in all of the F2–F2 pairs at 4.15 Å and none at 6.08 Å", "energy_meV_per_magnetic_atom": 0.3}]}, "ground_state": {"method": "r²SCAN", "program": "dft", "energy_above_hull_meV_per_atom": 47}, "notes_on_the_results": {"notes": ["By their coarse meshes of k-points, the list's energies can be several meV off.", "The lowest orders that were compared lie within 1 meV per magnetic atom of each other, so in this method the crystal would order only below about 10 K, if at all, unless other pairs of spins couple more strongly.", "The magnetic order is undecided, since the lowest states are too close to rank with confidence. One of them has opposed spins and no net moment, and the values are for another.", "This is the lowest state found from 13 collinear starts. The list's distances and energies, per magnetic atom, are from rougher runs with fewer k-points, on the structure relaxed from parallel spins. With the full k-points, and relaxed only where that promised a gain, the best other state lies within 0.1 meV per magnetic atom of it. The list leaves out further states, from +0.3 up. The atoms that count as magnetic here are 1/4 of the F."]}}